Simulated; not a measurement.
{"material": "Cmcm TiSi₂(021) on F-43m CdSe(110)", "family": "metals on semiconductors and insulators", "design": {"substrate": "CdSe F-43m", "film": "TiSi2 Cmcm", "fit": 1}, "method": "One abrupt interface between two stoichiometric slabs in vacuum, at 0 K, with the film strained to the substrate. Indices are on the axes of each space group's standard setting. Each crystal was relaxed beforehand in r²SCAN+rVV10 in VASP. The learned potential PET-MAD ranked its faces and endings, and with D3 chose the arrangement, and but for magnetic metals and some other magnets set the film's thinning and inner displacements and each slab's far face, which DFT holds as they are. r²SCAN+rVV10 in our DFT code (PAW, 480 eV, dipole correction) relaxed up to 6 Å on each side of the interface, and the same atoms of each slab alone, for up to three pairs of endings. The values are those of the pair with the highest work of separation less the cost of its two cuts, which is the potential's less what the bare slabs gain in DFT. Band edges are those of the unstrained bulk crystals in HSE06, plus any spin–orbit shift from r²SCAN in VASP, lined up by the atoms' potentials in each slab's middle, and followed to the interface along any field there.", "check_against_measurements": {"summary": "The barriers were compared with published measurements on 249 pairs, whatever face was measured and with a pair's two barriers related by its measured gap, and were 0.45 eV off for electrons and 0.53 for holes (root mean square), with the largest misses on wide gaps. Their differences between two substrates under one metal beat predicting none, though for electrons only narrowly without the gaps of over 5 eV, but those between two metals on one substrate didn't: they were 0.44 eV off against 0.38, though 70% of those measured at 0.2 eV or more had the right sign. The works were compared with those of 62 pairs, mostly from liquid drops on ceramics or glass and then raised by 28% (the median by which the solid metals' calculated surface energies exceed their liquids' measured surface tensions), and were 0.76 J/m² too high on average, most of all on nitrides, SiC and diamond, and their differences were worse than predicting none (1.04 against 0.54 J/m²). The dipole is unchecked. Where two metals' barriers were calculated to differ by 0.65 eV or more, the measured difference was typically a third of that, so a ranking of metals is the calculation's, and may not hold in real contacts. The 25 electron barriers that were calculated at 0.6 eV or less, with 1.5 eV or more for holes, were 0.5 eV too low on average. About a fifth of the library was added after this comparison: most of its magnets, ordered alloys and semimetals, every crystal of over 24 atoms, and those with Pr, Nd or a noble gas. Eleven electron barriers with those metals, seven of them Cr's, were then 0.77 eV off, or 0.43 without Cr on BN, which was 2.2 eV too low. Three more were stopped unfinished.", "properties": {"electron barrier": {"bar": "missed, with an error in a change of substrate of 0.63 eV, against a bar of 0.40 and 1.31 for predicting no change", "least_change_taken_as_resolved": "0.65 eV"}, "hole barrier": {"bar": "missed, with an error in a change of substrate of 0.80 eV, against a bar of 0.40 and 1.71 for predicting no change", "least_change_taken_as_resolved": "0.8 eV"}}, "failed": {"a barrier's change between two metals on one substrate": "an error of 0.44 eV, against a bar of 0.40 and 0.38 for predicting no change", "work of separation": "an error in a change of 1.04 J/m², against a bar of 0.45 and 0.54 for predicting no change"}}, "known_limit": "Against measurements of liquid metals on crystals with a gap, this method's works of separation did worse than predicting no change. They are those of ideal, clean faces, and can be many times the measured ones, above all on diamond, SiC and nitrides. Our DFT code often warns that a k-mesh, which is shifted off Γ, lacks the crystal's symmetry. For 107 bulk crystals with that warning, the HSE06 gaps were within 0.1 eV of VASP's. Its effect on the slabs is untested.", "warnings": ["Nothing tests how far the two crystals would react in time, or whether this interface could be grown. Other faces, endings or oxygen contents can give very different values."], "caution": "Some of these results are doubtful; see the notes after them.", "substrate": {"formula": "CdSe", "space_group": "F-43m", "lattice_lengths_A": [6.111, 6.111, 6.111], "face": "(110)", "cells_in_the_ending": 1, "outer_planes_before_relaxing": "CdSe, CdSe at 2.2 Å", "on_the_relaxed_bare_face": "each element's outermost atom lies at a depth of 0.0 Å for Se and 0.7 Å for Cd", "hse06_gap_eV": 1.39, "r2scan_rvv10_gap_without_spin_orbit_coupling_eV": 1.01, "spin_orbit_coupling_included": true, "bare_ionisation_energy_eV": 6.18, "bare_electron_affinity_eV": 4.79}, "film": {"formula": "TiSi2", "space_group": "Cmcm", "lattice_lengths_A": [3.522, 13.501, 3.563], "face": "(021)", "cells_in_the_ending": 1, "outer_planes_before_relaxing": "Si, Si at 0.4 Å, Ti₂ at 1.2 Å, Si at 1.9 Å", "on_the_relaxed_bare_face": "each element's outermost atom lies at a depth of 0.0 Å for Si and 1.0 Å for Ti", "note": "The lattice lengths are the unstrained crystal's, and the bare levels the strained film's.", "bare_work_function_eV": 4.85}, "fit": "4 cells of TiSi₂(021) on 4 of CdSe(110), with [1-12] along [1-1-2], in 105.6 Å² and 184 atoms; the film is strained by +3.3% and −4.9% in the plane and +0.1% along its normal", "values": {"electron_barrier_eV": -0.27, "hole_barrier_eV": 1.66, "work_of_separation_J_per_m2": 0.8, "shortest_distance_across_A": 2.33, "interface_dipole_eV": 0.33}, "standard_errors": {"electron_barrier_eV": 0.27, "hole_barrier_eV": 0.27, "interface_dipole_eV": 0.27}, "definitions": {"electron_barrier_eV": "The substrate's conduction edge less the Fermi level.", "hole_barrier_eV": "The Fermi level less the substrate's valence edge.", "work_of_separation_J_per_m2": "The energy to part the interface into two relaxed slabs, with the film still strained.", "shortest_distance_across_A": "The shortest distance between an atom of the substrate and one of the film.", "interface_dipole_eV": "How far joining raises the film's levels against the substrate's, from where a common vacuum level puts them.", "standard_errors": "Rough allowances for tied endings, a field in a slab, charge in r²SCAN's bands or a semimetal's gap on the k-mesh. They aren't statistical, and leave out the method's own error."}, "search": ["the learned potential PET-MAD, with D3's dispersion, relaxed 32 placings, and has a work of separation of 0.99 J/m² for this one", "CdSe ends, before relaxing and in one cell of its face, in CdSe, CdSe at 2.2 Å", "TiSi₂ ends, before relaxing and in one cell of its face, in Si, Si at 0.4 Å, Ti₂ at 1.2 Å, Si at 1.9 Å"], "other_endings": [], "bonding": "shortest distance across 2.33 Å (Si–Se, the film's atom first); contacts within 1.17 times their covalent radii and 0.7 Å of both atoms' shortest: Si–Se 3.8 per nm² at 2.33–2.38 Å, Si–Cd 7.6 per nm² at 2.67–2.87 Å, Ti–Se 1.9 per nm² at 2.73–2.81 Å, Ti–Cd 3.8 per nm² at 2.83–3.10 Å", "structure": {"cell_A": [[4.321, 6.111, 0.0], [-12.963, 6.111, 0.0], [0.0, 0.0, 50.4]], "symbols": "Cd Se Cd Se Cd Se Cd Se Cd Se Cd Se Cd Se Cd Se Cd Se Cd Se Cd Se Cd Se Cd Se Cd Se Cd Se Cd Se Cd Se Cd Se Cd Se Cd Se Cd Se Cd Se Cd Se Cd Se Cd Se Cd Se Cd Se Cd Se Cd Se Cd Se Cd Se Cd Se Cd Se Cd Se Cd Se Cd Se Cd Se Cd Se Cd Se Cd Se Cd Se Cd Se Cd Se Cd Se Si Si Ti Ti Si Si Si Si Ti Ti Si Si Si Si Ti Ti Si Si Si Si Ti Ti Si Si Si Si Ti Ti Si Si Si Si Ti Ti Si Si Si Si Ti Ti Si Si Si Si Ti Ti Si Si Si Si Ti Ti Si Si Si Si Ti Ti Si Si Si Si Ti Ti Si Si Si Si Ti Ti Si Si Si Si Ti Ti Si Si Si Si Ti Ti Si Si Si Si Ti Ti Si Si Si Si Ti Ti Si Si", "substrate_atoms": 88, "positions_from_the_learned_potential_A": [[-8.64, 6.59, 8.41], [-6.48, 7.8, 7.68], [-6.48, 9.18, 9.91], [-8.64, 10.71, 10.07], [-8.64, 6.15, 12.23], [-6.48, 7.68, 12.14], [-6.48, 9.17, 14.34], [-8.64, 10.69, 14.34], [-8.64, 6.11, 16.5], [-6.48, 7.64, 16.5], [-6.48, 9.17, 18.66], [-8.64, 10.69, 18.66], [-8.64, 6.11, 20.82], [-6.48, 7.64, 20.82], [-6.48, 9.17, 22.98], [-8.64, 10.69, 22.98], [-8.59, 6.28, 24.99], [-6.45, 7.78, 25.23], [-6.54, 9.64, 27.15], [-8.68, 11.14, 27.44], [-7.97, 5.05, 29.6], [-6.45, 8.2, 29.38], [-4.32, 6.59, 8.41], [-2.15, 7.8, 7.68], [-6.48, 3.07, 9.91], [-8.64, 4.6, 10.07], [-4.32, 6.15, 12.23], [-2.16, 7.68, 12.14], [-6.48, 3.06, 14.34], [-8.64, 4.58, 14.34], [-4.32, 6.11, 16.5], [-2.16, 7.64, 16.5], [-6.48, 3.06, 18.66], [-8.64, 4.58, 18.66], [-4.32, 6.11, 20.82], [-2.16, 7.64, 20.82], [-6.48, 3.06, 22.98], [-8.64, 4.58, 22.98], [-4.39, 6.09, 25.15], [-2.12, 7.41, 24.93], [-2.12, 9.14, 26.83], [-8.48, 4.62, 27.08], [-4.47, 6.12, 29.5], [-2.16, 7.26, 28.69], [0.0, 0.48, 8.41], [-10.8, 7.8, 7.68], [2.17, 3.07, 9.91], [0.0, 4.6, 10.07], [0.01, 0.04, 12.23], [-10.8, 7.68, 12.14], [2.16, 3.06, 14.34], [-0.0, 4.58, 14.34], [0.0, 0.0, 16.5], [-10.8, 7.64, 16.5], [2.16, 3.06, 18.66], [-0.0, 4.58, 18.66], [0.0, 0.0, 20.82], [-10.8, 7.64, 20.82], [2.16, 3.06, 22.98], [-0.0, 4.58, 22.98], [0.01, 0.09, 25.06], [-10.76, 7.73, 25.21], [-10.47, 9.22, 27.42], [0.02, 4.13, 27.34], [-12.46, 6.79, 29.56], [-9.87, 7.23, 29.24], [0.0, 6.59, 8.41], [-2.15, 1.69, 7.68], [-2.16, 3.07, 9.91], [-4.32, 4.6, 10.07], [0.01, 6.15, 12.23], [-2.16, 1.57, 12.14], [-2.16, 3.06, 14.34], [-4.32, 4.58, 14.34], [0.0, 6.11, 16.5], [-2.16, 1.53, 16.5], [-2.16, 3.06, 18.66], [-4.32, 4.58, 18.66], [-0.0, 6.11, 20.82], [-2.16, 1.53, 20.82], [-2.16, 3.06, 22.98], [-4.32, 4.58, 22.98], [-0.01, 5.85, 25.29], [-2.28, 1.42, 25.12], [-2.35, 2.88, 27.25], [-4.39, 4.56, 27.33], [-1.03, 4.94, 29.59], [-2.58, 1.68, 29.93], [-3.68, 3.28, 42.72], [-2.54, 6.41, 42.34], [1.66, 7.18, 41.69], [-1.51, 3.93, 41.41], [-0.63, 6.31, 40.84], [-3.78, 3.04, 40.4], [-2.99, 5.12, 39.62], [1.33, 6.32, 39.22], [-2.07, 2.54, 38.55], [-0.92, 5.49, 38.27], [-0.01, 7.83, 37.65], [-3.21, 4.49, 37.29], [-2.43, 6.55, 36.45], [-2.38, 1.69, 36.1], [-1.48, 4.03, 35.46], [-0.32, 6.96, 35.19], [-3.71, 3.17, 34.54], [-2.65, 5.95, 34.15], [1.38, 6.49, 33.32], [-1.76, 3.21, 32.94], [-0.93, 5.6, 32.39], [-4.03, 2.32, 32.07], [-3.13, 4.68, 31.44], [-1.92, 7.85, 30.95], [-6.92, 4.81, 42.72], [-5.79, 7.94, 42.34], [-1.58, 8.71, 41.69], [-4.75, 5.46, 41.41], [-3.87, 7.84, 40.84], [-7.03, 4.57, 40.4], [-6.23, 6.65, 39.62], [-1.91, 7.85, 39.22], [-5.31, 4.06, 38.55], [-4.16, 7.02, 38.27], [-3.25, 9.36, 37.65], [-6.45, 6.02, 37.29], [-5.67, 8.08, 36.45], [-5.62, 3.22, 36.1], [-4.72, 5.55, 35.47], [-3.57, 8.5, 35.19], [-6.97, 4.72, 34.54], [-5.86, 7.49, 34.14], [-1.83, 8.01, 33.38], [-5.01, 4.67, 32.99], [-4.1, 7.07, 32.39], [-7.28, 3.82, 32.12], [-6.31, 6.09, 31.52], [-5.12, 9.25, 30.98], [-10.16, 6.34, 42.72], [-9.03, 9.46, 42.34], [-4.82, 10.24, 41.69], [-7.99, 6.98, 41.41], [-7.11, 9.37, 40.84], [-10.27, 6.1, 40.4], [-9.47, 8.18, 39.62], [-5.15, 9.38, 39.22], [-8.55, 5.59, 38.55], [-7.4, 8.55, 38.27], [-6.49, 10.88, 37.65], [-9.69, 7.55, 37.29], [-8.91, 9.61, 36.45], [-8.87, 4.75, 36.1], [-7.96, 7.08, 35.45], [-6.81, 10.03, 35.17], [-10.21, 6.24, 34.52], [-9.07, 9.03, 34.14], [-5.08, 9.56, 33.36], [-8.28, 6.24, 32.92], [-7.32, 8.59, 32.28], [-10.53, 5.36, 32.08], [-9.61, 7.84, 31.47], [-8.49, 10.7, 31.03], [-0.44, 1.76, 42.72], [0.7, 4.88, 42.34], [-8.06, 11.77, 41.69], [-11.24, 8.51, 41.41], [2.61, 4.78, 40.84], [-0.54, 1.51, 40.4], [0.25, 3.6, 39.62], [-8.39, 10.91, 39.22], [-11.79, 7.12, 38.55], [2.32, 3.96, 38.27], [3.23, 6.3, 37.65], [0.03, 2.97, 37.29], [0.81, 5.03, 36.45], [-12.11, 6.28, 36.1], [-11.19, 8.6, 35.44], [2.92, 5.44, 35.17], [-0.5, 1.66, 34.52], [0.6, 4.42, 34.13], [-8.31, 11.13, 33.34], [-11.52, 7.74, 32.94], [2.38, 4.04, 32.39], [-0.89, 0.85, 32.04], [0.23, 3.08, 31.41], [1.13, 5.84, 30.99]], "relaxed_positions_A": [[-8.64, 6.59, 8.41], [-6.48, 7.8, 7.68], [-6.48, 9.18, 9.91], [-8.64, 10.71, 10.07], [-8.64, 6.15, 12.23], [-6.48, 7.68, 12.14], [-6.48, 9.17, 14.34], [-8.64, 10.69, 14.34], [-8.64, 6.11, 16.5], [-6.48, 7.64, 16.5], [-6.48, 9.17, 18.66], [-8.64, 10.69, 18.66], [-8.64, 6.11, 20.82], [-6.48, 7.64, 20.82], [-6.48, 9.17, 22.98], [-8.64, 10.69, 22.98], [-8.57, 6.29, 25.0], [-6.43, 7.79, 25.21], [-6.53, 9.67, 27.13], [-8.69, 11.14, 27.42], [-7.96, 5.04, 29.63], [-6.41, 8.2, 29.3], [-4.32, 6.59, 8.41], [-2.15, 7.8, 7.68], [-6.48, 3.07, 9.91], [-8.64, 4.6, 10.07], [-4.32, 6.15, 12.23], [-2.16, 7.68, 12.14], [-6.48, 3.06, 14.34], [-8.64, 4.58, 14.34], [-4.32, 6.11, 16.5], [-2.16, 7.64, 16.5], [-6.48, 3.06, 18.66], [-8.64, 4.58, 18.66], [-4.32, 6.11, 20.82], [-2.16, 7.64, 20.82], [-6.48, 3.06, 22.98], [-8.64, 4.58, 22.98], [-4.38, 6.09, 25.17], [-2.12, 7.41, 24.92], [-2.14, 9.13, 26.86], [-8.46, 4.66, 27.07], [-4.49, 6.13, 29.46], [-2.14, 7.23, 28.68], [0.0, 0.48, 8.41], [-10.8, 7.8, 7.68], [2.17, 3.07, 9.91], [0.0, 4.6, 10.07], [0.01, 0.04, 12.23], [-10.8, 7.68, 12.14], [2.16, 3.06, 14.34], [0.0, 4.58, 14.34], [0.0, 0.0, 16.5], [-10.8, 7.64, 16.5], [2.16, 3.06, 18.66], [0.0, 4.58, 18.66], [0.0, 0.0, 20.82], [-10.8, 7.64, 20.82], [2.16, 3.06, 22.98], [0.0, 4.58, 22.98], [0.02, 0.11, 25.06], [-10.75, 7.74, 25.21], [-10.47, 9.2, 27.48], [0.01, 4.08, 27.29], [-12.49, 6.76, 29.58], [-9.88, 7.19, 29.28], [0.0, 6.59, 8.41], [-2.15, 1.69, 7.68], [-2.16, 3.07, 9.91], [-4.32, 4.6, 10.07], [0.01, 6.15, 12.23], [-2.16, 1.57, 12.14], [-2.16, 3.06, 14.34], [-4.32, 4.58, 14.34], [0.0, 6.11, 16.5], [-2.16, 1.53, 16.5], [-2.16, 3.06, 18.66], [-4.32, 4.58, 18.66], [0.0, 6.11, 20.82], [-2.16, 1.53, 20.82], [-2.16, 3.06, 22.98], [-4.32, 4.58, 22.98], [-0.02, 5.85, 25.31], [-2.29, 1.42, 25.1], [-2.36, 2.8, 27.32], [-4.37, 4.52, 27.3], [-1.02, 4.93, 29.57], [-2.54, 1.6, 29.92], [-3.69, 3.26, 42.78], [-2.56, 6.38, 42.4], [1.65, 7.16, 41.75], [-1.52, 3.9, 41.46], [-0.64, 6.29, 40.89], [-3.8, 3.01, 40.46], [-3.0, 5.1, 39.68], [1.32, 6.3, 39.28], [-2.08, 2.51, 38.61], [-0.93, 5.47, 38.32], [-0.02, 7.8, 37.71], [-3.22, 4.47, 37.35], [-2.44, 6.53, 36.51], [-2.39, 1.67, 36.13], [-1.48, 4.03, 35.5], [-0.33, 6.95, 35.2], [-3.72, 3.18, 34.55], [-2.65, 5.96, 34.19], [1.37, 6.48, 33.29], [-1.76, 3.21, 32.93], [-0.91, 5.58, 32.4], [-4.04, 2.35, 32.07], [-3.14, 4.71, 31.43], [-1.91, 7.81, 30.97], [-6.93, 4.79, 42.78], [-5.8, 7.91, 42.4], [-1.59, 8.68, 41.75], [-4.76, 5.43, 41.46], [-3.88, 7.81, 40.89], [-7.04, 4.54, 40.46], [-6.24, 6.62, 39.68], [-1.92, 7.82, 39.28], [-5.32, 4.04, 38.61], [-4.17, 6.99, 38.32], [-3.26, 9.33, 37.71], [-6.46, 6.0, 37.35], [-5.68, 8.05, 36.51], [-5.63, 3.2, 36.12], [-4.73, 5.56, 35.51], [-3.57, 8.48, 35.2], [-6.98, 4.73, 34.57], [-5.87, 7.49, 34.17], [-1.82, 8.0, 33.37], [-5.0, 4.69, 32.96], [-4.09, 7.09, 32.38], [-7.28, 3.82, 32.13], [-6.31, 6.14, 31.53], [-5.15, 9.22, 31.0], [-10.17, 6.31, 42.78], [-9.04, 9.44, 42.4], [-4.83, 10.21, 41.75], [-8.01, 6.96, 41.46], [-7.12, 9.34, 40.89], [-10.28, 6.07, 40.46], [-9.48, 8.15, 39.68], [-5.16, 9.35, 39.28], [-8.56, 5.57, 38.61], [-7.41, 8.52, 38.32], [-6.5, 10.86, 37.71], [-9.7, 7.52, 37.35], [-8.92, 9.58, 36.51], [-8.89, 4.73, 36.12], [-7.96, 7.08, 35.48], [-6.81, 10.01, 35.2], [-10.22, 6.24, 34.54], [-9.07, 9.04, 34.18], [-5.08, 9.57, 33.37], [-8.28, 6.26, 32.89], [-7.31, 8.62, 32.32], [-10.54, 5.38, 32.08], [-9.6, 7.87, 31.5], [-8.52, 10.68, 31.07], [-0.45, 1.73, 42.78], [0.69, 4.85, 42.4], [-8.07, 11.74, 41.75], [-11.25, 8.48, 41.46], [2.6, 4.76, 40.89], [-0.55, 1.49, 40.46], [0.24, 3.57, 39.68], [-8.4, 10.88, 39.28], [-11.8, 7.09, 38.61], [2.31, 3.94, 38.32], [3.22, 6.27, 37.71], [0.02, 2.94, 37.35], [0.8, 5.0, 36.51], [-12.12, 6.26, 36.12], [-11.2, 8.6, 35.48], [2.9, 5.44, 35.2], [-0.51, 1.68, 34.54], [0.6, 4.44, 34.18], [-8.31, 11.13, 33.36], [-11.52, 7.75, 32.93], [2.39, 4.04, 32.43], [-0.87, 0.87, 32.06], [0.24, 3.11, 31.4], [1.16, 5.72, 30.95]], "largest_force_eV_per_A": 0.019}, "notes_on_the_results": {"warnings": ["The Fermi level has reached r²SCAN's own conduction band, whose carriers hold it back, so the barriers are less sure. The edges are read just behind the relaxed atoms.", "A negative barrier's size isn't reliable, since the edges were corrected after the charge had settled, and the k-mesh misses the band's extremum. It means that there is little or no barrier, and that the other is about the gap.", "The joined cell has rearranged, moving an atom of Cd in CdSe by 1.6 Å, and another search could end elsewhere."]}, "run_times": ["structure search with the learned potential PET-MAD and D3 (184 atoms): 369 s on 16 vCPUs (AMD EPYC).", "r²SCAN+rVV10 potentials and edges of a bulk crystal in our DFT code (2 atoms): 6 s on 16 vCPUs (Intel Xeon).", "HSE06 band edges of a bulk crystal in our DFT code (2 atoms): 11 s on 16 vCPUs (Intel Xeon).", "r²SCAN+rVV10 relaxation of a slab in our DFT code, 3 runs (88 to 184 atoms): 58 to 712 s each on 16 vCPUs (AMD EPYC, Intel Xeon).", "r²SCAN+rVV10 single point of a slab in our DFT code, 3 runs (88 to 184 atoms): 41 to 387 s each on 16 vCPUs (AMD EPYC)."]}